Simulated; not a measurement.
{"material": "I4/mmm Ca₄Bi₂O(001) on Fd-3m Ge(111)", "family": "junctions of semiconductors and insulators", "design": {"substrate": "Ge", "film": "Ca4Bi2O", "fit": 1}, "method": "One abrupt interface between two stoichiometric slabs in vacuum, at 0 K, with the film strained to the substrate. Indices are on the axes of each space group's standard setting. Each crystal was relaxed beforehand in r²SCAN+rVV10 in VASP. The learned potential PET-MAD ranked its faces and endings, and with D3 chose the arrangement, and but for magnetic metals and some other magnets set the film's thinning and inner displacements and each slab's far face, which DFT holds as they are. r²SCAN+rVV10 in our DFT code (PAW, 480 eV, dipole correction) relaxed up to 6 Å on each side of the interface, and the same atoms of each slab alone, for up to three pairs of endings. The values are those of the pair with the highest work of separation less the cost of its two cuts, which is the potential's less what the bare slabs gain in DFT. Band edges are those of the unstrained bulk crystals in HSE06, plus any spin–orbit shift from r²SCAN in VASP, lined up by the atoms' potentials in each slab's middle, and followed to the interface along any field there.", "check_against_measurements": {"summary": "The valence offsets were compared with published measurements on 103 pairs, whatever face was measured, and the conduction offsets on 40, many of them derived from measured gaps. They were 0.91 and 0.93 eV off (root mean square). Half of the valence offsets were within 0.38 eV, but 19 missed by over 1 eV, and the worst by 3.9 eV. Sorted afterwards, those with a face that is said to be made neutral by a partly filled plane, or with a warning of a field, did no better than predicting no change, and those with a gap of over 6 eV were about 1.2 eV off. The work and the dipole are unchecked. About a fifth of the library was added after this comparison: most of its magnets, ordered alloys and semimetals, every crystal of over 24 atoms, and those with Pr, Nd or a noble gas.", "properties": {"valence offset": {"bar": "missed, with a mean error in a change of 0.92 eV, against a bar of 0.35 and 1.76 for predicting no change", "least_change_taken_as_resolved": "0.95 eV"}, "conduction offset": {"bar": "missed, with a mean error in a change of 0.70 eV, against a bar of 0.35 and 1.42 for predicting no change", "least_change_taken_as_resolved": "0.95 eV"}}}, "known_limit": "Our DFT code often warns that a k-mesh, which is shifted off Γ, lacks the crystal's symmetry. For 107 bulk crystals with that warning, the HSE06 gaps were within 0.1 eV of VASP's. Its effect on the slabs is untested.", "warnings": ["Nothing tests how far the two crystals would react in time, or whether this interface could be grown. Other faces, endings or oxygen contents can give very different values."], "caution": "Some of these results are doubtful; see the notes after them.", "substrate": {"formula": "Ge", "space_group": "Fd-3m", "lattice_lengths_A": [5.658, 5.658, 5.658], "face": "(111)", "cells_in_the_ending": 1, "outer_planes_before_relaxing": "Ge, Ge at 0.8 Å", "hse06_gap_eV": 0.67, "r2scan_rvv10_gap_without_spin_orbit_coupling_eV": 0.44, "spin_orbit_coupling_included": true, "bare_ionisation_energy_eV": 4.67, "bare_electron_affinity_eV": 4.0}, "film": {"formula": "Ca4Bi2O", "space_group": "I4/mmm", "lattice_lengths_A": [4.722, 4.722, 16.466], "face": "(001)", "cells_in_the_ending": 1, "outer_planes_before_relaxing": "Ca, Bi at 0.4 Å, Ca₂O at 2.7 Å", "on_the_relaxed_bare_face": "each element's outermost atom lies at a depth of 0.0 Å for Ca, 0.2 Å for Bi and 2.4 Å for O", "note": "The lattice lengths are the unstrained crystal's, and the bare levels the strained film's.", "hse06_gap_eV": 0.92, "r2scan_rvv10_gap_without_spin_orbit_coupling_eV": 1.15, "spin_orbit_coupling_included": true, "bare_ionisation_energy_eV": 3.62, "bare_electron_affinity_eV": 2.7}, "fit": "3 cells of Ca₄Bi₂O(001) on 5 of Ge(111), with [1-10] along [1-21], in 69.3 Å² and 138 atoms; the film is strained by +3.8% and −0.1% in the plane and −0.7% along its normal", "values": {"valence_offset_eV": -0.48, "conduction_offset_eV": -0.22, "work_of_separation_J_per_m2": 1.04, "shortest_distance_across_A": 2.85, "interface_dipole_eV": -1.53, "alignment": "staggered (type II), with the lower conduction edge in Ca₄Bi₂O and the higher valence edge in Ge"}, "standard_errors": {}, "definitions": {"valence_offset_eV": "The film's valence edge less the substrate's.", "conduction_offset_eV": "The film's conduction edge less the substrate's.", "work_of_separation_J_per_m2": "The energy to part the interface into two relaxed slabs, with the film still strained.", "shortest_distance_across_A": "The shortest distance between an atom of the substrate and one of the film.", "interface_dipole_eV": "How far joining raises the film's levels against the substrate's, from where a common vacuum level puts them."}, "search": ["the learned potential PET-MAD, with D3's dispersion, relaxed 32 placings, and has a work of separation of 1.14 J/m² for this one", "Ge ends, before relaxing and in one cell of its face, in Ge, Ge at 0.8 Å", "Ca₄Bi₂O ends, before relaxing and in one cell of its face, in Ca, Bi at 0.4 Å, Ca₂O at 2.7 Å", "the far face of Ge, away from the interface, is capped with hydrogen, which the count of atoms includes"], "other_endings": [], "bonding": "shortest distance across 2.85 Å (Ca–Ge, the film's atom first); contacts within 1.17 times their covalent radii and 0.7 Å of both atoms' shortest: Ca–Ge 7.2 per nm² at 2.85–3.24 Å, Bi–Ge 1.4 per nm² at 2.91 Å", "structure": {"cell_A": [[0.0, 6.93, 0.0], [-10.002, -3.465, 0.0], [0.0, 0.0, 60.48]], "symbols": "Ge Ge Ge Ge Ge Ge Ge Ge Ge Ge Ge Ge Ge Ge H Ge Ge Ge Ge Ge Ge Ge Ge Ge Ge Ge Ge Ge Ge H Ge Ge Ge Ge Ge Ge Ge Ge Ge Ge Ge Ge Ge Ge H Ge Ge Ge Ge Ge Ge Ge Ge Ge Ge Ge Ge Ge Ge H Ge Ge Ge Ge Ge Ge Ge Ge Ge Ge Ge Ge Ge Ge H Ca Bi Ca Ca O Bi Ca Ca Bi Ca Ca O Bi Ca Ca Bi Ca Ca O Bi Ca Ca Bi Ca Ca O Bi Ca Ca Bi Ca Ca O Bi Ca Ca Bi Ca Ca O Bi Ca Ca Bi Ca Ca O Bi Ca Ca Bi Ca Ca O Bi Ca Ca Bi Ca Ca O Bi Ca", "substrate_atoms": 75, "positions_from_the_learned_potential_A": [[-5.99, 1.16, 8.79], [-7.99, 2.31, 9.57], [-7.99, 2.31, 12.01], [-7.99, 0.0, 12.83], [-8.0, -0.0, 15.28], [-6.0, 1.15, 16.1], [-6.0, 1.15, 18.55], [-8.0, 2.31, 19.37], [-8.0, 2.31, 21.82], [-8.0, -0.0, 22.63], [-8.01, 0.02, 25.07], [-5.99, 1.17, 25.85], [-6.08, 1.1, 28.27], [-7.95, 2.33, 29.24], [-5.99, 1.16, 7.25], [-1.99, 1.16, 8.79], [-3.99, 2.31, 9.57], [-3.99, 2.31, 12.01], [-3.99, 0.0, 12.83], [-4.0, -0.0, 15.28], [-2.0, 1.15, 16.1], [-2.0, 1.15, 18.55], [-4.0, 2.31, 19.37], [-4.0, 2.31, 21.82], [-4.0, -0.0, 22.63], [-3.99, -0.01, 25.1], [-2.01, 1.16, 25.99], [-2.02, 1.16, 28.51], [-4.19, 2.3, 29.27], [-1.99, 1.16, 7.25], [-3.99, 4.62, 8.79], [-5.99, -1.15, 9.57], [-5.99, -1.15, 12.01], [-5.99, 3.47, 12.83], [-6.0, 3.46, 15.28], [-4.0, 4.62, 16.1], [-4.0, 4.62, 18.55], [-6.0, -1.15, 19.37], [-6.0, -1.15, 21.82], [-6.0, 3.46, 22.63], [-6.0, 3.49, 25.07], [-3.99, 4.61, 25.93], [-4.1, 4.63, 28.4], [-6.08, -1.14, 29.24], [-3.99, 4.62, 7.25], [-7.99, -2.31, 8.79], [-9.99, -1.15, 9.57], [-9.99, -1.15, 12.01], [-10.0, 3.47, 12.83], [0.0, 0.0, 15.28], [-8.0, -2.31, 16.1], [-8.0, -2.31, 18.55], [-10.0, -1.15, 19.37], [-10.0, -1.15, 21.82], [0.0, 0.0, 22.63], [-0.02, 6.92, 25.1], [-8.02, -2.29, 25.85], [-7.94, -2.36, 28.27], [-9.85, -1.17, 29.27], [-7.99, -2.31, 7.25], [-9.99, 1.16, 8.79], [-1.99, 5.78, 9.57], [-1.99, 5.78, 12.01], [-1.99, 3.47, 12.83], [-2.0, 3.46, 15.28], [-0.0, 4.62, 16.1], [-0.0, 4.62, 18.55], [-2.0, 5.77, 19.37], [-2.0, 5.77, 21.82], [-2.0, 3.46, 22.63], [-2.01, 3.45, 25.09], [-0.03, 4.61, 25.93], [-9.93, 1.16, 28.4], [-2.02, 5.72, 29.23], [-9.99, 1.16, 7.25], [-5.35, -0.98, 53.23], [-5.36, 2.49, 53.11], [-7.02, 0.76, 50.75], [-3.69, 0.76, 50.75], [-5.36, -0.98, 50.81], [-5.36, 2.49, 48.45], [-5.36, -0.98, 48.1], [-5.35, 2.49, 45.22], [-5.35, -0.98, 44.87], [-3.69, 0.76, 42.57], [-7.02, 0.76, 42.57], [-5.35, 2.49, 42.57], [-5.36, -0.97, 40.28], [-5.36, 2.49, 39.92], [-5.35, -0.98, 37.05], [-5.35, 2.49, 36.69], [-7.02, 0.76, 34.47], [-3.66, 0.8, 34.45], [-5.36, -0.98, 34.43], [-5.26, 2.49, 32.11], [-5.35, -0.96, 31.99], [-2.02, 2.49, 53.23], [-2.02, 5.95, 53.11], [-3.69, 4.22, 50.75], [-0.35, 4.22, 50.75], [-2.02, 2.49, 50.81], [-2.02, 5.96, 48.45], [-2.02, 2.49, 48.1], [-2.02, 5.95, 45.22], [-2.02, 2.49, 44.87], [-0.35, 4.22, 42.57], [-3.69, 4.22, 42.57], [-2.02, 5.96, 42.57], [-2.02, 2.49, 40.28], [-2.02, 5.95, 39.92], [-2.02, 2.49, 37.05], [-2.02, 5.95, 36.69], [-3.66, 4.18, 34.46], [-0.38, 4.18, 34.46], [-2.02, 2.48, 34.65], [-2.02, 5.93, 32.07], [-2.02, 2.51, 31.47], [-8.69, 2.49, 53.23], [-8.69, -0.98, 53.11], [-0.35, 0.76, 50.75], [-7.02, 4.22, 50.75], [-8.69, 2.49, 50.81], [-8.69, -0.97, 48.45], [-8.69, 2.49, 48.1], [-8.69, -0.98, 45.22], [-8.69, 2.49, 44.87], [-7.02, 4.22, 42.57], [-0.35, 0.76, 42.57], [-8.69, -0.97, 42.57], [-8.69, 2.49, 40.28], [-8.69, -0.98, 39.92], [-8.69, 2.49, 37.05], [-8.69, -0.98, 36.69], [-0.38, 0.79, 34.46], [-7.02, 4.22, 34.47], [-8.68, 2.49, 34.43], [-8.78, -0.98, 32.11], [-8.69, 2.5, 31.99]], "relaxed_positions_A": [[-5.99, 1.16, 8.79], [-7.99, 2.31, 9.57], [-7.99, 2.31, 12.01], [-7.99, 0.0, 12.83], [-8.0, 0.0, 15.28], [-6.0, 1.15, 16.1], [-6.0, 1.15, 18.55], [-8.0, 2.31, 19.37], [-8.0, 2.31, 21.82], [-8.0, 0.0, 22.63], [-8.01, 0.01, 25.08], [-5.99, 1.17, 25.86], [-6.06, 1.07, 28.29], [-7.93, 2.29, 29.25], [-5.99, 1.16, 7.25], [-1.99, 1.16, 8.79], [-3.99, 2.31, 9.57], [-3.99, 2.31, 12.01], [-3.99, 0.0, 12.83], [-4.0, 0.0, 15.28], [-2.0, 1.15, 16.1], [-2.0, 1.15, 18.55], [-4.0, 2.31, 19.37], [-4.0, 2.31, 21.82], [-4.0, 0.0, 22.63], [-4.0, -0.01, 25.1], [-2.0, 1.17, 25.94], [-2.0, 1.15, 28.46], [-4.14, 2.28, 29.19], [-1.99, 1.16, 7.25], [-3.99, 4.62, 8.79], [-5.99, -1.15, 9.57], [-5.99, -1.15, 12.01], [-5.99, 3.47, 12.83], [-6.0, 3.46, 15.28], [-4.0, 4.62, 16.1], [-4.0, 4.62, 18.55], [-6.0, -1.15, 19.37], [-6.0, -1.15, 21.82], [-6.0, 3.46, 22.63], [-6.0, 3.48, 25.08], [-3.99, 4.61, 25.92], [-4.08, 4.61, 28.38], [-6.06, -1.17, 29.24], [-3.99, 4.62, 7.25], [-7.99, -2.31, 8.79], [-9.99, -1.15, 9.57], [-9.99, -1.15, 12.01], [-10.0, 3.47, 12.83], [0.0, 0.0, 15.28], [-8.0, -2.31, 16.1], [-8.0, -2.31, 18.55], [-10.0, -1.15, 19.37], [-10.0, -1.15, 21.82], [0.0, 0.0, 22.63], [-0.01, 6.92, 25.1], [-8.01, -2.3, 25.86], [-7.94, -2.39, 28.29], [-9.86, -1.18, 29.19], [-7.99, -2.31, 7.25], [-9.99, 1.16, 8.79], [-1.99, 5.78, 9.57], [-1.99, 5.78, 12.01], [-1.99, 3.47, 12.83], [-2.0, 3.46, 15.28], [0.0, 4.62, 16.1], [0.0, 4.62, 18.55], [-2.0, 5.77, 19.37], [-2.0, 5.77, 21.82], [-2.0, 3.46, 22.63], [-2.0, 3.46, 25.09], [-0.02, 4.61, 25.92], [-9.92, 1.16, 28.39], [-2.0, 5.72, 29.18], [-9.99, 1.16, 7.25], [-5.36, -0.98, 53.27], [-5.36, 2.49, 53.15], [-7.03, 0.75, 50.79], [-3.69, 0.75, 50.79], [-5.36, -0.98, 50.85], [-5.36, 2.49, 48.49], [-5.36, -0.98, 48.14], [-5.36, 2.49, 45.26], [-5.36, -0.98, 44.91], [-3.69, 0.75, 42.61], [-7.02, 0.75, 42.61], [-5.36, 2.49, 42.61], [-5.36, -0.98, 40.32], [-5.36, 2.49, 39.96], [-5.36, -0.98, 37.09], [-5.36, 2.49, 36.73], [-7.02, 0.76, 34.51], [-3.67, 0.79, 34.48], [-5.36, -0.98, 34.49], [-5.28, 2.49, 32.19], [-5.37, -0.96, 32.0], [-2.02, 2.48, 53.27], [-2.03, 5.95, 53.15], [-3.69, 4.22, 50.79], [-0.36, 4.22, 50.79], [-2.03, 2.49, 50.85], [-2.03, 5.95, 48.49], [-2.03, 2.49, 48.14], [-2.02, 5.95, 45.26], [-2.02, 2.49, 44.91], [-0.36, 4.22, 42.61], [-3.69, 4.22, 42.61], [-2.02, 5.95, 42.61], [-2.03, 2.49, 40.32], [-2.03, 5.95, 39.96], [-2.02, 2.49, 37.09], [-2.02, 5.95, 36.73], [-3.66, 4.18, 34.47], [-0.38, 4.18, 34.47], [-2.02, 2.48, 34.72], [-2.02, 5.93, 32.08], [-2.03, 2.51, 31.4], [-8.69, 2.48, 53.27], [-8.69, -0.98, 53.15], [-0.36, 0.75, 50.79], [-7.03, 4.22, 50.79], [-8.69, 2.49, 50.85], [-8.69, -0.98, 48.49], [-8.69, 2.49, 48.14], [-8.69, -0.98, 45.26], [-8.69, 2.49, 44.91], [-7.02, 4.22, 42.61], [-0.36, 0.75, 42.61], [-8.69, -0.98, 42.61], [-8.69, 2.49, 40.32], [-8.69, -0.98, 39.96], [-8.69, 2.49, 37.09], [-8.69, -0.98, 36.73], [-0.38, 0.79, 34.47], [-7.02, 4.22, 34.5], [-8.69, 2.49, 34.49], [-8.77, -0.98, 32.17], [-8.67, 2.51, 32.0]], "largest_force_eV_per_A": 0.069}, "notes_on_the_results": {"warnings": ["Alone, the slab of Ge has states deep in its gap, as a face that isn't fully reconstructed does. Its bare levels, the dipole and the work may therefore be far from a real surface's, and so may the line-up where the crystals hardly bond.", "The joined cell has next to no gap in r²SCAN, so the offsets depend on how the states there are filled."]}, "run_times": ["structure search with the learned potential PET-MAD and D3 (138 atoms): 180 s on 16 vCPUs (Intel Xeon).", "r²SCAN+rVV10 potentials and edges of a bulk crystal in our DFT code, 2 runs (2 to 7 atoms): 3 to 9 s each on 16 vCPUs (AMD EPYC, Intel Xeon).", "HSE06 band edges of a bulk crystal in our DFT code, 2 runs (2 to 7 atoms): 4 to 7 s each on 16 vCPUs (AMD EPYC).", "r²SCAN+rVV10 relaxation of a slab in our DFT code, 3 runs (63 to 138 atoms): 95 to 569 s each on 16 vCPUs (AMD EPYC, Intel Xeon).", "r²SCAN+rVV10 single point of a slab in our DFT code, 3 runs (63 to 138 atoms): 27 to 229 s each on 16 vCPUs (AMD EPYC, Intel Xeon)."]}